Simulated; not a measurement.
{"reaction": "SnCl4 + CH3SH → Sn(CH3S)Cl3 + HCl", "what": "Protolysis in the gas: the CH3S of CH3SH takes the place of Cl on Sn, and that leaves with its H.", "about": "One reaction of two uncharged molecules in the gas. The first is a precursor for atomic layer or chemical vapour deposition, a fragment of one or the product of its earlier exchanges, and the other a co-reactant, etchant, by-product or radical that it may meet. Such reactions run where doses overlap, and are only analogues of those on a surface. The reaction was listed by rule, so the same pair may react faster in another way, and its molecules may never have been made. Each is taken as a monomer, though some, such as BH3 and many of Al's, dimerise. Formulas show which atoms are joined, and no multiple bonds.", "method": {"program": "PySCF 2.15.1, in Gaussian basis sets with density fitting. Elements beyond Kr have scalar-relativistic core potentials, and lighter ones no relativity.", "search": "The learned potential OrbMol-v2 searched each molecule's shapes, conformers and spins. It sought the path from random guesses with the bonds half made, and by drawing the free molecules together, and followed each saddle down on both sides. Isomers of one complex are taken to interconvert freely.", "structures": "The lowest few forms of each molecule and the lowest path's saddles were relaxed in ωB97X-D3(BJ), in def2-TZVP with def2-SVP on C and H. So were that path's intermediates, and the reactants' complex and the deepest one where the potential binds them by over 34 kJ/mol, in one whole spin. That functional also gave the harmonic vibrations (by finite differences), the dipoles, the Mayer bond orders and the Hirshfeld charges, whose free atoms are spherical, spin-restricted Hartree–Fock ones.", "energies": "Single points on those structures in def2-TZVPD, with no counterpoise correction. ωB97M-V is the main method, and each molecule has the spin that is lowest in it. Open shells are unrestricted, and so is a singlet saddle, pair's complex or molecule with a partly filled d shell, where ωB97X-D3(BJ) finds that lower. Those states were tested for stability only in that functional, from which the others start. The d⁰ molecules of Cr, Ru and Os were tested too, unless a doubt says otherwise, but are taken as open shells only where all four functionals prefer that by 8 kJ/mol or more, since exact exchange favours it. Other singlet molecules are restricted and untested. r²SCAN has no exact exchange, and usually puts barriers too low. Spin–orbit coupling is left out, but for the levels of free O, OH and halogen atoms, which are from separate first-order PBE0 runs in our DFT code.", "CCSD(T)": "On restricted Hartree–Fock orbitals with a frozen core, in def2-TZVPP, plus MP2's change on going to def2-QZVPP. It isn't extrapolated to a complete basis. Transition metals' outer s and p shells, and the d shells of Ga to Br and In to I, are correlated in these valence bases with no counterpoise correction, which overbinds their saddles and complexes (by up to 26 kJ/mol, or 39%, in a few tests in MP2).", "thermal_terms": "Ideal gases at 1 bar, of rigid rotors with unscaled harmonic vibrations, each in one conformer. The entropy of modes under about 100 cm⁻¹ is damped by Grimme's formula. All the methods share these terms.", "rates": "Transition-state theory from the free reactants over each saddle, with Eckart's tunnelling. That is in series with their meeting, as hard spheres 5 Å across, and with the products' parting, by detailed balance with such a meeting (or for a single product, with its falling apart at kT/h). They're forward rates, in the limit of high pressure, with any complex in a steady state. An error of 10 kJ/mol changes one eightfold at 300 °C. The shared entropies' error can be tenfold too, and isn't in the spread."}, "known_errors": ["Against measurements on small molecules, ωB97M-V missed three of our five marks. Its reaction enthalpies are off by 7 kJ/mol on average (8%) in 27 cases with no transition metal, which passed, and by 20 (24%) in 14 with one, which missed. Its 16 rates of abstraction are off threefold on average, which passed. Its 12 other rates are off twentyfold, and their changes between like cases by 106%, which missed. The worst are its only two of transition metals: Ti(NMe2)4 with NH3 is ten million times too slow, for no known reason, and Fe(CO)4 with H2, which changes spin, 20,000 times too fast. Its 20 activation energies are off by 7 kJ/mol (42%), which missed. In that order CCSD(T), which lacks that Ti case, is off by 6%, 16%, elevenfold, eightfold and 21%. Four more cases have no calculated rate. Nearly all the rates are of silanes and germanes, and none is of Mo, W, Ru, Rh or Ir, nor of an exchange between centres, a silylation, an addition to an oxo or a transfer of O.", "In 47 random cases with a rate, most of them small, a separate search from other random starts gave one over ten times higher in 1 (2%), by 300,000 times, and over ten times lower in 2.", "DFT refines only the potential's lowest saddle for a stage, unless that fails. "], "molecules": {"SnCl4": {"spin": "singlet", "reacting_bonds": ["Sn–Cl 2.28 Å, order 1.04"], "charges_e": ["Sn +0.56"], "dipole_D": 0.02, "symmetry_number": 12}, "CH3SH": {"spin": "singlet", "reacting_bonds": ["H–S 1.34 Å, order 0.98"], "dipole_D": 1.59, "symmetry_number": 1}, "Sn(CH3S)Cl3": {"spin": "singlet", "reacting_bonds": ["Sn–S 2.33 Å, order 1.08"], "charges_e": ["Sn +0.51"], "dipole_D": 2.65, "symmetry_number": 1}, "HCl": {"spin": "singlet", "reacting_bonds": ["H–Cl 1.28 Å, order 0.99"], "dipole_D": 1.26, "symmetry_number": 1}}, "reaction_enthalpy_at_298_K_kJ_mol": {"ωB97M-V": 11.8, "PW6B95-D3(BJ)": 10.2, "PBE0-D3(BJ)": 7.6, "r²SCAN-D4": 10.5, "CCSD(T)": 8.9, "range": "4.2 kJ/mol, 43% of their mean size", "signs": "agree"}, "of_which_zero_point_kJ_mol": -3.7, "reaction_entropy_at_298_K_J_mol_K": -2.2, "ωB97M-V_reaction_free_energy_at_1_bar_kJ_mol": {"100 °C": 13.0, "200 °C": 13.8, "300 °C": 14.4, "400 °C": 15.1}, "paths": [{"whole_spin": "singlet", "tries": 216, "path": "The lowest found. A lower one may exist.", "stages": [{"saddle_between": "the reactants' complex and the products' complex, by descents in DFT", "imaginary_mode_cm-1": "793i", "enthalpy_over_the_free_reactants_at_298_K_kJ_mol": {"ωB97M-V": 54.8, "PW6B95-D3(BJ)": 46.6, "PBE0-D3(BJ)": 32.0, "r²SCAN-D4": 28.1, "CCSD(T)": 55.8, "range": "27.7 kJ/mol, 64% of their mean size", "signs": "agree"}, "of_which_zero_point_kJ_mol": -4.5, "entropy_at_298_K_J_mol_K": -153.5, "parting": ["Sn–Cl 2.71 Å, order 0.49", "H–S 1.60 Å, order 0.49"], "forming": ["Sn–S 2.45 Å, order 0.79", "H–Cl 1.58 Å, order 0.44"], "charge_on_the_first_reactants_atoms_e": -0.23, "structure_Å": "Sn 0.00 0.00 0.00; Cl 0.31 2.05 -1.07; Cl -0.14 -1.40 -1.79; Cl 0.14 -2.19 1.58; Cl -1.89 0.53 1.18; C 1.53 1.28 2.51; H 1.31 2.24 2.03; H 0.63 0.89 3.01; H 2.34 1.41 3.23; S 2.11 0.11 1.24; H 1.39 -1.23 1.73"}]}], "rates": {"°C": [100, 200, 300, 400], "log10_rate_constant_cm3_per_molecule_and_s": {"ωB97M-V": [-22.0, -20.3, -19.2, -18.3], "PW6B95-D3(BJ)": [-20.8, -19.4, -18.4, -17.7], "PBE0-D3(BJ)": [-18.8, -17.8, -17.1, -16.5], "r²SCAN-D4": [-18.2, -17.3, -16.7, -16.2], "CCSD(T)": [-22.1, -20.4, -19.2, -18.4], "range": [3.9, 3.1, 2.5, 2.2]}, "ωB97M-V_log10_chance_per_collision": [-12.5, -10.9, -9.8, -9.0], "ωB97M-V_limited_at_300_°C_by": "a saddle", "ωB97M-V_tunnelling_factor_at_the_highest_saddle": [1.5, 1.3, 1.2, 1.1]}, "run_times": ["search over shapes, conformers and spins, with the learned potential OrbMol-v2, 4 runs (2 to 9 atoms): 10 to 24 s each on 4 vCPUs (AMD EPYC, Intel Xeon).", "ωB97X-D3(BJ) relaxations and vibrations, and single points in four functionals, in PySCF, 2 runs (5 to 9 atoms): 148 to 351 s each on 8 vCPUs (AMD EPYC, Intel Xeon).", "ωB97X-D3(BJ) relaxations and vibrations, and single points in four functionals, in PySCF, 2 runs (2 to 6 atoms): 8 to 39 s each on 4 vCPUs (AMD EPYC).", "search for a reaction's path, with the learned potential OrbMol-v2, 2 runs (11 atoms): 209 to 405 s each on 16 vCPUs (AMD EPYC).", "ωB97X-D3(BJ) saddle search and vibrations, and single points in four functionals, in PySCF (11 atoms): 1,521 s on 8 vCPUs (AMD EPYC).", "CCSD(T) in a triple-zeta basis, and MP2 in that and a quadruple-zeta one, in PySCF, 2 runs (9 to 11 atoms): 543 to 2,373 s each on 16 vCPUs (AMD EPYC).", "CCSD(T) in a triple-zeta basis, and MP2 in that and a quadruple-zeta one, in PySCF (5 atoms): 290 s on 8 vCPUs (AMD EPYC).", "CCSD(T) in a triple-zeta basis, and MP2 in that and a quadruple-zeta one, in PySCF, 2 runs (2 to 6 atoms): 4 to 28 s each on 4 vCPUs (AMD EPYC)."]}